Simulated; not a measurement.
{"formula": "BaAl2GeS6", "space_group": "P1", "property": "phonon spectrum", "method": {"name": "harmonic phonons by finite displacements in r²SCAN", "program": "The DFT code for the forces and phonopy 4.13 for the dynamical matrices, with our own scripts for the force constants, their interpolation and the sums", "known_error": "In our tests of r²SCAN on insulators without moments, the highest optical frequency at Γ, without any longitudinal shift, was typically 1.3% from the measured one (91 crystals) and the entropy at 298 K 1.2% (62), with nine in ten within about 6 and 4%, but one soft polar mode was 30% too low. Those tests had phonopy's usual interpolation, and not this one, which hasn't been tested against measurement. It's least sure for the softest sound waves, which it can make too stiff or too soft, and so for the displacements, above all in layers, chains or molecules."}, "notes": ["The force constants are from frozen waves at 8 distinct wavevectors, on a superlattice that is at least 12 Å across.", "The LO–TO splitting is from Born charges and ε∞ found by perturbation theory with r²SCAN.", "The optical frequencies at Γ are without the shift of the longitudinal modes.", "The sums over the modes are given whether or not the crystal survives to each temperature, and leave out anharmonicity and thermal expansion.", "An instability between the calculated wavevectors could be missed, as could a weak one to a uniform strain.", "The Debye temperature is that of a Debye spectrum with the same mean frequency, and can lie far from the usual one, which rests on the sound waves.", "Wavevectors q are in the reciprocal axes of the conventional cell.", "The remaining notes are on the crystal's structure and ground state.", "The gap in r²SCAN is typically 20 to 30% too narrow, by our tests."], "structure": {"cell": {"a": 6.237, "b": 6.273, "c": 6.379, "alpha": 99.54, "beta": 102.23, "gamma": 99.3}, "sites": [["Ba", "1a", 0, 0, 0], ["Al", "1a", 0.2039, 0.4771, 0.5888], ["Al", "1a", 0.4669, 0.6142, 0.1742], ["Ge", "1a", 0.6193, 0.1909, 0.4481], ["S", "1a", 0.1377, 0.5661, 0.2599], ["S", "1a", 0.2957, 0.1409, 0.5404], ["S", "1a", 0.4289, 0.7396, 0.8628], ["S", "1a", 0.5686, 0.2819, 0.1229], ["S", "1a", 0.7464, 0.8777, 0.4145], ["S", "1a", 0.8879, 0.4154, 0.7156]], "relaxed_in": "r²SCAN", "starting_structure": "a guess, made by putting other elements into another crystal's structure, and relaxing or resizing it with learned potentials"}, "values": {"has_imaginary_modes": false, "highest_frequency_cm-1": 505, "optical_frequencies_at_gamma_cm-1": [54, 56, 64, 114, 127, 131, 135, 138, 147, 174, 192, 197, 204, 215, 223, 317, 345, 366, 379, 396, 400, 407, 422, 452, 454, 464, 479], "highest_longitudinal_frequency_at_gamma_cm-1": 505, "frequencies_at_zone_boundary_cm-1": {"q = (0, 0, 1/2)": [33, 44, 56, 66, 69, 91, 96, 108, 134, 140, 150, 161, 169, 181, 187, 192, 219, 233, 321, 333, 370, 379, 394, 404, 409, 426, 446, 468, 484, 499], "q = (1/2, 0, 0)": [39, 45, 53, 64, 74, 90, 94, 117, 131, 137, 148, 157, 168, 177, 191, 204, 221, 223, 318, 343, 367, 381, 395, 409, 424, 427, 452, 456, 468, 496], "q = (1/2, 0, 1/2)": [40, 50, 55, 77, 82, 90, 102, 120, 128, 138, 142, 163, 176, 179, 184, 194, 202, 235, 321, 330, 363, 382, 398, 406, 417, 431, 452, 459, 489, 491], "q = (0, 1/2, 1/2)": [41, 47, 56, 73, 87, 88, 96, 121, 131, 135, 154, 162, 168, 175, 187, 191, 213, 232, 319, 334, 362, 385, 396, 403, 409, 439, 453, 463, 485, 491], "q = (1/2, 1/2, 0)": [43, 45, 58, 77, 82, 88, 98, 127, 132, 135, 148, 159, 169, 173, 181, 202, 214, 226, 315, 350, 353, 384, 394, 413, 423, 439, 450, 460, 476, 485], "q = (0, 1/2, 0)": [44, 45, 57, 63, 72, 89, 93, 120, 132, 137, 142, 159, 168, 181, 186, 205, 217, 227, 316, 347, 365, 390, 396, 401, 406, 434, 452, 464, 475, 492], "q = (1/2, 1/2, 1/2)": [46, 50, 52, 86, 96, 100, 108, 125, 128, 142, 148, 158, 166, 170, 184, 188, 204, 233, 321, 332, 356, 385, 398, 404, 423, 443, 454, 456, 484, 490]}, "dispersion_cm-1": {"(ζ, 0, 0)": {"ζ = 0": [0, 0, 0, 54, 60, 80, 115, 127, 131, 136, 139, 147, 178, 195, 199, 204, 216, 223, 317, 348, 366, 380, 399, 405, 421, 424, 454, 458, 466, 496], "ζ = 1/4*": [27, 34, 51, 58, 67, 84, 103, 122, 128, 134, 146, 151, 171, 191, 193, 203, 221, 222, 317, 346, 365, 381, 397, 409, 421, 426, 454, 456, 467, 496], "ζ = 1/2": [39, 45, 53, 64, 74, 90, 94, 117, 131, 137, 148, 157, 168, 177, 191, 204, 221, 223, 318, 343, 367, 381, 395, 409, 424, 427, 452, 456, 468, 496]}, "(0, ζ, 0)": {"ζ = 0": [0, 0, 0, 56, 64, 74, 114, 127, 133, 135, 139, 149, 176, 193, 200, 205, 218, 223, 317, 345, 366, 390, 396, 401, 407, 432, 452, 463, 473, 493], "ζ = 1/4*": [29, 35, 53, 58, 68, 81, 103, 118, 131, 136, 142, 156, 169, 186, 196, 204, 219, 226, 316, 347, 365, 390, 396, 401, 406, 433, 452, 463, 474, 493], "ζ = 1/2": [44, 45, 57, 63, 72, 89, 93, 120, 132, 137, 142, 159, 168, 181, 186, 205, 217, 227, 316, 347, 365, 390, 396, 401, 406, 434, 452, 464, 475, 492]}, "(0, 0, ζ)": {"ζ = 0": [0, 0, 0, 54, 58, 81, 114, 128, 131, 135, 139, 147, 175, 192, 198, 208, 215, 224, 317, 345, 366, 379, 396, 406, 407, 429, 452, 458, 475, 505], "ζ = 1/4*": [24, 33, 52, 59, 61, 85, 104, 120, 131, 134, 146, 151, 170, 187, 194, 201, 218, 229, 318, 340, 368, 380, 395, 405, 408, 428, 448, 464, 479, 502], "ζ = 1/2": [33, 44, 56, 66, 69, 91, 96, 108, 134, 140, 150, 161, 169, 181, 187, 192, 219, 233, 321, 333, 370, 379, 394, 404, 409, 426, 446, 468, 484, 499]}}, "density_of_states": {"bin_width_cm-1": 40, "percent_of_modes": [2, 13, 10, 14, 13, 8, 0, 2, 5, 9, 10, 8, 5]}, "mean_frequency_cm-1": 243, "mean_frequency_by_element_cm-1": {"Ba": 53, "Al": 337, "Ge": 214, "S": 248}, "debye_temperature_of_the_mean_frequency_K": 466, "widest_gap_cm-1": 80, "branch_groups": [{"branches": 18, "range_cm-1": [0, 235], "kinetic_energy_percent": {"S": 59, "Ba": 17, "Al": 13, "Ge": 11}}, {"branches": 3, "range_cm-1": [315, 370], "kinetic_energy_percent": {"S": 93}}, {"branches": 9, "range_cm-1": [379, 505], "kinetic_energy_percent": {"S": 50, "Al": 40, "Ge": 10}}], "zero_point_energy_meV_per_atom": 45.2, "vibrational_free_energy_meV_per_atom": {"50 K": 45, "100 K": 41, "200 K": 25, "298 K": 0, "600 K": -118, "1000 K": -332}, "vibrational_entropy_J_per_K_mol_atoms": {"50 K": 3.7, "100 K": 9.9, "200 K": 20.7, "298 K": 28.8, "600 K": 44.9, "1000 K": 57.4}, "isochoric_heat_capacity_J_per_K_mol_atoms": {"50 K": 6.1, "100 K": 12.1, "200 K": 18.8, "298 K": 21.6, "600 K": 24.0, "1000 K": 24.6}, "isochoric_specific_heat_at_298_K_J_per_g_K": 0.474, "mean_on_site_force_constant_N_per_m": {"Ba": 27, "Al": 217, "Ge": 275, "S": 148}, "rms_displacement_along_one_axis_at_298_K_Å": {"Ba": 0.151, "Al": 0.1, "Ge": 0.096, "S": 0.109}, "rms_displacement_along_one_axis_at_0_K_Å": {"Ba": 0.05, "Al": 0.052, "Ge": 0.042, "S": 0.055}, "rms_displacement_by_axis_at_298_K_Å": {"Ba": {"a": 0.15, "b": 0.157, "c": 0.147}, "Al": {"a": 0.104, "b": 0.099, "c": 0.098}, "Ge": {"a": 0.093, "b": 0.096, "c": 0.102}, "S": {"a": 0.112, "b": 0.109, "c": 0.109}}}, "ground_state": {"method": "r²SCAN", "program": "dft", "energy_above_hull_meV_per_atom": 6, "magnetic_order": "none"}, "notes_on_the_results": {"notes": ["For the interpolation, each force constant, apart from the dipoles' part, which is summed by Ewald's method, is shared among its pair's periodic images, with weights that fall as the seventh power of their distance, and the shares are then adjusted to meet Born and Huang's conditions of rotational invariance and zero stress. That leaves the modes at the superlattice's own wavevectors as they were calculated.", "The zone's boundary is listed only where a wave doubles the cell. The softest mode there has 63% of its kinetic energy on Ba, 22% on S and 10% on Ge, and moves the atoms mostly along a. Ba moves furthest.", "The dispersion's lines are in the reciprocal axes of the conventional cell, and run from Γ up to the wave that doubles the primitive cell. A point with * is interpolated, which is least sure for the lowest branches, and can make a real mode imaginary, or an imaginary one real. At ζ = 0 the longitudinal modes have their shift for that direction."]}, "run_times": {"this_property": ["r²SCAN single point, 63 runs (10 atoms, 128 k-points): 22 to 53 s each on 4 vCPUs (AMD EPYC), summing to 33 min.", "r²SCAN single point, 217 runs (20 atoms): from 8 s to 25 s (both of those: 64 k-points) on 16 vCPUs, summing to 56 min.", "r²SCAN DFPT permittivity and Born charges with their ground state (10 atoms, 48 k-points, further k-points of its own for the field's response): 22 s on 16 vCPUs (AMD EPYC).", "phonopy, phonon spectrum and thermal properties from given force constants (10 atoms): 4 s on 4 vCPUs (AMD EPYC).", "phonopy, phonon spectrum and thermal properties from given force constants (10 atoms): 22 s on 1 vCPU (Intel Xeon).", "phonopy, phonon density of states from given force constants (10 atoms): 8 s on 1 vCPU (Intel Xeon).", "phonopy, phonon dispersion from given force constants (10 atoms): 1 s on 1 vCPU (Intel Xeon).", "Together these used 17 vCPU-hours."]}}